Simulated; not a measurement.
{"formula": "Y6NiRu5", "space_group": "Immm", "property": "Bader charges", "method": {"name": "r²SCAN, with Bader's analysis of the density", "program": "our DFT code", "known_error": "In our tests on over 100 crystals, our DFT code's and VASP's mean charges of an element differed by 0.01 e in the median, and by about 0.3 e at most, in perchlorates, where our DFT code's match a calculation with all the electrons."}, "notes": ["Sites are numbered by element in the order of the structure's list, and are given only where an element's atoms differ by 0.05 e or more.", "A Bader charge is not an oxidation state: in a salt it's usually smaller, and in an alloy it also counts how the atoms share the space.", "Our own script averages the atoms' charges, and gives any maximum of the density on a bond between two like atoms of a non-metal or metalloid to those atoms.", "Electrons between the atoms, as in an electride, count as an atom's unless the density has a maximum there."], "caution": "The crystal's structure or ground state is in some doubt; see the notes after the results.", "structure": {"cell": {"a": 4.797, "b": 6.778, "c": 14.363}, "sites": [["Y", "4g", 0, 0.2517, 0], ["Y", "8l", 0, 0.2489, 0.3326], ["Ni", "2b", 0, 0.5, 0.5], ["Ru", "2c", 0.5, 0.5, 0], ["Ru", "4i", 0, 0, 0.1661], ["Ru", "4j", 0.5, 0, 0.3344]], "relaxed_in": "r²SCAN", "starting_structure": "a guess, made by putting other elements into a known structure and scaling its cell"}, "values": {"mean_charges_e": {"Y": 1.5, "Ni": -1.16, "Ru": -1.57}, "charges_of_unlike_sites_e": {"Ru1": -1.59, "Ru2": -1.61, "Ru3": -1.52}, "mean_basin_volumes_Å3": {"Y": 14.5, "Ni": 21.1, "Ru": 25.1}}, "ground_state": {"method": "r²SCAN", "program": "our DFT code", "energy_above_hull_meV_per_atom": 22, "magnetic_order": "antiferromagnetic", "kind_of_order_is_decided_in_this_method": false}, "notes_on_the_results": {"notes": ["The remaining notes are on the crystal's structure and ground state.", "The magnetic order is undecided, since the lowest states are too close to rank with confidence. Only some starts reach its moments, and DFT often gives such a metal moments that the real one lacks, so this one's may not be real."]}, "run_times": {"this_property": ["Our DFT code, r²SCAN single point with Bader charges (24 atoms, 216 k-points, spin-polarised): 1.9 min on 16 vCPUs (Intel Xeon)."]}}